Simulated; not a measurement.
{"material": "R-3m YOF(0001) on P4₂/mnm SnO₂(100)", "family": "junctions of semiconductors and insulators", "design": {"substrate": "SnO2", "film": "YOF", "fit": 1}, "method": "One abrupt interface between two stoichiometric slabs in vacuum, at 0 K, with the film strained to the substrate. Indices are on the axes of each space group's standard setting. Each crystal was relaxed beforehand in r²SCAN+rVV10 in VASP. The learned potential PET-MAD ranked its faces and endings, and with D3 chose the arrangement, and but for magnetic metals and some other magnets set the film's thinning and inner displacements and each slab's far face, which DFT holds as they are. r²SCAN+rVV10 in our DFT code (PAW, 480 eV, dipole correction) relaxed up to 6 Å on each side of the interface, and the same atoms of each slab alone, for up to three pairs of endings. The values are those of the pair with the highest work of separation less the cost of its two cuts, which is the potential's less what the bare slabs gain in DFT. Band edges are those of the unstrained bulk crystals in HSE06, plus any spin–orbit shift from r²SCAN in VASP, lined up by the atoms' potentials in each slab's middle, and followed to the interface along any field there.", "check_against_measurements": {"summary": "The valence offsets were compared with published measurements on 103 pairs, whatever face was measured, and the conduction offsets on 40, many of them derived from measured gaps. They were 0.91 and 0.93 eV off (root mean square). Half of the valence offsets were within 0.38 eV, but 19 missed by over 1 eV, and the worst by 3.9 eV. Sorted afterwards, those with a face that is said to be made neutral by a partly filled plane, or with a warning of a field, did no better than predicting no change, and those with a gap of over 6 eV were about 1.2 eV off. The work and the dipole are unchecked. About a fifth of the library was added after this comparison: most of its magnets, ordered alloys and semimetals, every crystal of over 24 atoms, and those with Pr, Nd or a noble gas.", "properties": {"valence offset": {"bar": "missed, with a mean error in a change of 0.92 eV, against a bar of 0.35 and 1.76 for predicting no change", "least_change_taken_as_resolved": "0.95 eV"}, "conduction offset": {"bar": "missed, with a mean error in a change of 0.70 eV, against a bar of 0.35 and 1.42 for predicting no change", "least_change_taken_as_resolved": "0.95 eV"}}}, "known_limit": "Our DFT code often warns that a k-mesh, which is shifted off Γ, lacks the crystal's symmetry. For 107 bulk crystals with that warning, the HSE06 gaps were within 0.1 eV of VASP's. Its effect on the slabs is untested.", "warnings": ["Nothing tests how far the two crystals would react in time, or whether this interface could be grown. Other faces, endings or oxygen contents can give very different values."], "caution": "Some of these results are doubtful; see the notes after them.", "substrate": {"formula": "SnO2", "space_group": "P4_2/mnm", "lattice_lengths_A": [4.752, 4.752, 3.205], "face": "(100)", "cells_in_the_ending": 1, "outer_planes_before_relaxing": "O, Sn at 0.9 Å, O at 1.8 Å, O at 2.4 Å", "on_the_relaxed_bare_face": "each element's outermost atom lies at a depth of 0.0 Å for O and 1.0 Å for Sn", "hse06_gap_eV": 2.85, "r2scan_rvv10_gap_without_spin_orbit_coupling_eV": 1.75, "spin_orbit_coupling_included": true, "bare_ionisation_energy_eV": 9.29, "bare_electron_affinity_eV": 6.43}, "film": {"formula": "YOF", "space_group": "R-3m", "lattice_lengths_A": [3.786, 3.786, 18.832], "face": "(0001)", "cells_in_the_ending": 1, "outer_planes_before_relaxing": "F, Y at 1.0 Å, O at 1.6 Å", "on_the_relaxed_bare_face": "each element's outermost atom lies at a depth of 0.0 Å for F, 1.1 Å for Y and 1.7 Å for O", "note": "The lattice lengths are the unstrained crystal's, and the bare levels the strained film's.", "hse06_gap_eV": 6.66, "r2scan_rvv10_gap_without_spin_orbit_coupling_eV": 5.47, "spin_orbit_coupling_included": true, "bare_ionisation_energy_eV": 7.59, "bare_electron_affinity_eV": 0.93}, "fit": "5 cells of YOF(0001) on 4 of SnO₂(100), with [10-10] along [001], in 60.9 Å² and 186 atoms; the film is strained by +0.4% and −2.3% in the plane and +1.1% along its normal", "values": {"valence_offset_eV": 0.61, "conduction_offset_eV": 4.42, "work_of_separation_J_per_m2": 1.14, "shortest_distance_across_A": 2.04, "interface_dipole_eV": -1.09, "alignment": "staggered (type II), with the lower conduction edge in SnO₂ and the higher valence edge in YOF"}, "standard_errors": {}, "definitions": {"valence_offset_eV": "The film's valence edge less the substrate's.", "conduction_offset_eV": "The film's conduction edge less the substrate's.", "work_of_separation_J_per_m2": "The energy to part the interface into two relaxed slabs, with the film still strained.", "shortest_distance_across_A": "The shortest distance between an atom of the substrate and one of the film.", "interface_dipole_eV": "How far joining raises the film's levels against the substrate's, from where a common vacuum level puts them."}, "search": ["the learned potential PET-MAD, with D3's dispersion, relaxed 32 placings, and has a work of separation of 1.09 J/m² for this one", "SnO₂ ends, before relaxing and in one cell of its face, in O, Sn at 0.9 Å, O at 1.8 Å, O at 2.4 Å", "YOF ends, before relaxing and in one cell of its face, in F, Y at 1.0 Å, O at 1.6 Å"], "other_endings": [], "bonding": "shortest distance across 2.04 Å (F–Sn, the film's atom first); contacts within 1.17 times their covalent radii and 0.7 Å of both atoms' shortest: F–Sn 6.6 per nm² at 2.04–2.16 Å, Y–O 8.2 per nm² at 2.27–2.78 Å", "structure": {"cell_A": [[-6.41, 0.0, 0.0], [-3.205, -9.504, 0.0], [0.0, 0.0, 51.2]], "symbols": "O Sn O O Sn O O Sn O O Sn O O Sn O O Sn O O Sn O O Sn O O Sn O O Sn O O Sn O O Sn O O Sn O O Sn O O Sn O O Sn O O Sn O O Sn O O Sn O O Sn O O Sn O O Sn O O Sn O O Sn O O Sn O O Sn O O Sn O O Sn O O Sn O O Sn O O Sn O O Sn O F Y O O Y F F Y O O Y F F Y O O Y F F Y O O Y F F Y O O Y F F Y O O Y F F Y O O Y F F Y O O Y F F Y O O Y F F Y O O Y F F Y O O Y F F Y O O Y F F Y O O Y F F Y O O Y F F Y O O Y F", "substrate_atoms": 96, "positions_from_the_learned_potential_A": [[-6.41, -3.03, 6.87], [-4.81, -2.43, 7.91], [-6.41, -1.33, 8.77], [-4.81, -3.78, 9.42], [-6.41, -4.75, 10.31], [-4.81, -0.93, 11.22], [-6.41, -3.3, 11.77], [-4.81, -2.38, 12.68], [-6.41, -1.45, 13.6], [-4.81, -3.83, 14.13], [-6.41, -4.75, 15.06], [-4.81, -0.92, 15.98], [-6.41, -3.3, 16.51], [-4.81, -2.38, 17.43], [-6.41, -1.45, 18.36], [-4.81, -3.83, 18.88], [-6.41, -4.75, 19.81], [-4.81, -0.91, 20.74], [-6.41, -3.29, 21.26], [-4.81, -2.37, 22.17], [-6.4, -1.44, 23.12], [-4.82, -3.79, 23.65], [-6.42, -4.8, 24.52], [-4.86, -0.67, 25.7], [-3.21, -3.03, 6.87], [-1.6, -2.43, 7.91], [-3.2, -1.33, 8.77], [-1.6, -3.78, 9.42], [-3.21, -4.75, 10.31], [-1.6, -0.93, 11.22], [-3.2, -3.3, 11.77], [-1.6, -2.38, 12.68], [-3.2, -1.45, 13.6], [-1.6, -3.83, 14.13], [-3.2, -4.75, 15.06], [-1.6, -0.92, 15.98], [-3.2, -3.3, 16.51], [-1.6, -2.38, 17.43], [-3.2, -1.45, 18.36], [-1.6, -3.83, 18.88], [-3.2, -4.75, 19.81], [-1.6, -0.91, 20.75], [-3.2, -3.29, 21.26], [-1.6, -2.36, 22.18], [-3.22, -1.48, 23.14], [-1.6, -3.81, 23.62], [-3.22, -4.74, 24.53], [-1.56, -0.81, 25.54], [-6.41, -7.78, 6.87], [-4.81, -7.18, 7.91], [-6.41, -6.08, 8.77], [-4.81, -8.53, 9.42], [-6.41, -9.5, 10.31], [-4.81, -5.68, 11.22], [-6.41, -8.05, 11.77], [-4.81, -7.13, 12.68], [-6.41, -6.2, 13.6], [-4.81, -8.58, 14.13], [-3.2, 0.0, 15.06], [-4.81, -5.68, 15.98], [-6.41, -8.05, 16.51], [-4.81, -7.13, 17.43], [-6.41, -6.2, 18.36], [-4.81, -8.58, 18.88], [-3.2, 0.0, 19.81], [-4.81, -5.66, 20.74], [-6.41, -8.04, 21.25], [-4.81, -7.13, 22.18], [-6.42, -6.22, 23.09], [-4.84, -8.55, 23.66], [-3.2, -0.05, 24.59], [-4.81, -5.57, 25.51], [-3.21, -7.78, 6.87], [-8.01, -7.18, 7.91], [-3.2, -6.08, 8.77], [-8.01, -8.53, 9.42], [-3.21, -9.5, 10.31], [-8.01, -5.68, 11.22], [-3.2, -8.05, 11.77], [-8.01, -7.13, 12.68], [-3.2, -6.2, 13.6], [-8.01, -8.58, 14.13], [0.0, 0.0, 15.06], [-8.01, -5.68, 15.98], [-3.2, -8.05, 16.51], [-8.01, -7.13, 17.43], [-3.2, -6.2, 18.36], [-8.01, -8.58, 18.88], [0.0, 0.0, 19.81], [-8.01, -5.67, 20.73], [-3.21, -8.07, 21.28], [-8.01, -7.14, 22.17], [-3.2, -6.21, 23.1], [-7.97, -8.56, 23.66], [-3.2, -9.47, 24.54], [-8.05, -5.48, 25.59], [-4.83, -6.38, 44.33], [-5.92, -4.48, 43.24], [-3.76, -4.48, 42.66], [-5.94, -4.48, 40.97], [-6.99, -2.58, 40.4], [-4.86, -6.38, 39.32], [-7.01, -6.38, 37.97], [-4.87, -6.38, 36.91], [-5.93, -4.48, 36.33], [-4.88, -6.38, 34.62], [-5.93, -4.48, 34.05], [-3.79, -4.48, 32.98], [-5.96, -4.48, 31.59], [-7.05, -2.58, 30.58], [-4.87, -6.42, 29.98], [-6.79, -6.28, 28.14], [-4.76, -6.5, 27.58], [-6.38, -3.44, 26.06], [-8.04, -8.28, 44.33], [-2.72, -6.38, 43.24], [-6.97, -6.38, 42.66], [-2.73, -6.38, 40.97], [-3.78, -4.48, 40.4], [-8.06, -8.28, 39.32], [-3.81, -8.28, 37.97], [-8.08, -8.28, 36.91], [-2.72, -6.38, 36.33], [-8.08, -8.28, 34.62], [-2.73, -6.38, 34.05], [-7.0, -6.38, 32.98], [-2.73, -6.39, 31.59], [-3.86, -4.49, 30.48], [-8.04, -8.28, 29.94], [-3.87, -8.53, 28.25], [-8.07, -8.21, 27.68], [-2.71, -6.38, 28.33], [-4.83, -2.58, 44.33], [-5.92, -0.68, 43.24], [-3.76, -0.68, 42.66], [-5.94, -0.68, 40.97], [-3.78, -8.28, 40.4], [-4.86, -2.58, 39.32], [-7.01, -2.58, 37.97], [-4.87, -2.58, 36.91], [-5.93, -0.68, 36.33], [-4.88, -2.58, 34.62], [-5.93, -0.68, 34.05], [-3.79, -0.68, 32.98], [-5.96, -0.66, 31.63], [-3.82, -8.28, 30.54], [-4.92, -2.55, 29.96], [-7.1, -2.54, 28.26], [-4.94, -2.52, 27.61], [-3.13, -7.86, 25.88], [-1.63, -0.67, 44.33], [-5.92, -8.28, 43.24], [-3.76, -8.28, 42.66], [-5.94, -8.28, 40.97], [-6.99, -6.38, 40.4], [-1.65, -0.68, 39.32], [-3.81, -0.68, 37.97], [-1.67, -0.68, 36.91], [-5.93, -8.28, 36.33], [-1.67, -0.68, 34.62], [-5.93, -8.28, 34.05], [-3.79, -8.28, 32.98], [-5.97, -8.27, 31.63], [-7.01, -6.37, 30.49], [-1.73, -0.71, 30.08], [-3.88, -0.68, 28.24], [-1.77, -0.73, 27.79], [-6.17, -8.21, 26.32], [-1.63, -4.48, 44.33], [-2.72, -2.58, 43.24], [-6.97, -2.58, 42.66], [-2.73, -2.58, 40.97], [-3.78, -0.68, 40.4], [-1.65, -4.48, 39.32], [-3.81, -4.48, 37.97], [-1.67, -4.48, 36.91], [-2.72, -2.58, 36.33], [-1.67, -4.48, 34.62], [-2.73, -2.58, 34.05], [-7.0, -2.58, 32.98], [-2.8, -2.61, 31.63], [-3.86, -0.68, 30.59], [-1.68, -4.45, 29.96], [-3.99, -4.35, 28.18], [-1.71, -4.47, 27.69], [-3.12, -3.18, 26.05]], "relaxed_positions_A": [[-6.41, -3.03, 6.87], [-4.81, -2.43, 7.91], [-6.41, -1.33, 8.77], [-4.81, -3.78, 9.42], [-6.41, -4.75, 10.31], [-4.81, -0.93, 11.22], [-6.41, -3.3, 11.77], [-4.81, -2.38, 12.68], [-6.41, -1.45, 13.6], [-4.81, -3.83, 14.13], [-6.41, -4.75, 15.06], [-4.81, -0.92, 15.98], [-6.41, -3.3, 16.51], [-4.81, -2.38, 17.43], [-6.41, -1.45, 18.36], [-4.81, -3.83, 18.88], [-6.41, -4.75, 19.81], [-4.81, -0.91, 20.73], [-6.41, -3.29, 21.25], [-4.81, -2.37, 22.17], [-6.4, -1.43, 23.1], [-4.82, -3.79, 23.63], [-6.42, -4.8, 24.52], [-4.87, -0.68, 25.69], [-3.21, -3.03, 6.87], [-1.6, -2.43, 7.91], [-3.2, -1.33, 8.77], [-1.6, -3.78, 9.42], [-3.21, -4.75, 10.31], [-1.6, -0.93, 11.22], [-3.2, -3.3, 11.77], [-1.6, -2.38, 12.68], [-3.2, -1.45, 13.6], [-1.6, -3.83, 14.13], [-3.2, -4.75, 15.06], [-1.6, -0.92, 15.98], [-3.2, -3.3, 16.51], [-1.6, -2.38, 17.43], [-3.2, -1.45, 18.36], [-1.6, -3.83, 18.88], [-3.2, -4.75, 19.81], [-1.6, -0.91, 20.74], [-3.2, -3.28, 21.25], [-1.6, -2.37, 22.18], [-3.22, -1.47, 23.13], [-1.6, -3.81, 23.61], [-3.22, -4.74, 24.53], [-1.57, -0.82, 25.53], [-6.41, -7.78, 6.87], [-4.81, -7.18, 7.91], [-6.41, -6.08, 8.77], [-4.81, -8.53, 9.42], [-6.41, -9.5, 10.31], [-4.81, -5.68, 11.22], [-6.41, -8.05, 11.77], [-4.81, -7.13, 12.68], [-6.41, -6.2, 13.6], [-4.81, -8.58, 14.13], [-3.2, 0.0, 15.06], [-4.81, -5.68, 15.98], [-6.41, -8.05, 16.51], [-4.81, -7.13, 17.43], [-6.41, -6.2, 18.36], [-4.81, -8.58, 18.88], [-3.2, 0.0, 19.81], [-4.81, -5.67, 20.73], [-6.41, -8.04, 21.24], [-4.81, -7.13, 22.18], [-6.42, -6.21, 23.08], [-4.84, -8.55, 23.65], [-3.21, -0.05, 24.58], [-4.81, -5.58, 25.5], [-3.21, -7.78, 6.87], [-8.01, -7.18, 7.91], [-3.2, -6.08, 8.77], [-8.01, -8.53, 9.42], [-3.21, -9.5, 10.31], [-8.01, -5.68, 11.22], [-3.2, -8.05, 11.77], [-8.01, -7.13, 12.68], [-3.2, -6.2, 13.6], [-8.01, -8.58, 14.13], [0.0, 0.0, 15.06], [-8.01, -5.68, 15.98], [-3.2, -8.05, 16.51], [-8.01, -7.13, 17.43], [-3.2, -6.2, 18.36], [-8.01, -8.58, 18.88], [0.0, 0.0, 19.81], [-8.01, -5.68, 20.72], [-3.21, -8.06, 21.27], [-8.01, -7.14, 22.17], [-3.2, -6.21, 23.09], [-7.97, -8.56, 23.64], [-3.21, -9.47, 24.54], [-8.05, -5.49, 25.58], [-4.83, -6.4, 44.29], [-5.92, -4.5, 43.2], [-3.77, -4.5, 42.62], [-5.94, -4.5, 40.93], [-6.99, -2.6, 40.36], [-4.86, -6.4, 39.28], [-7.01, -6.4, 37.93], [-4.87, -6.4, 36.86], [-5.93, -4.5, 36.29], [-4.88, -6.4, 34.57], [-5.93, -4.5, 34.0], [-3.79, -4.5, 32.94], [-5.95, -4.5, 31.57], [-7.04, -2.6, 30.57], [-4.86, -6.44, 29.96], [-6.79, -6.31, 28.12], [-4.75, -6.51, 27.58], [-6.37, -3.43, 26.04], [-8.04, -8.3, 44.29], [-2.72, -6.4, 43.2], [-6.97, -6.4, 42.62], [-2.73, -6.4, 40.93], [-3.79, -4.5, 40.36], [-8.06, -8.3, 39.28], [-3.81, -8.3, 37.93], [-8.08, -8.3, 36.86], [-2.72, -6.4, 36.29], [-8.08, -8.3, 34.57], [-2.73, -6.4, 34.0], [-7.0, -6.4, 32.94], [-2.73, -6.41, 31.57], [-3.85, -4.51, 30.47], [-8.04, -8.3, 29.92], [-3.86, -8.55, 28.23], [-8.07, -8.22, 27.67], [-2.71, -6.4, 28.36], [-4.83, -2.6, 44.29], [-5.92, -0.7, 43.2], [-3.77, -0.7, 42.62], [-5.94, -0.7, 40.93], [-3.79, -8.3, 40.36], [-4.86, -2.6, 39.28], [-7.01, -2.6, 37.93], [-4.87, -2.6, 36.86], [-5.93, -0.7, 36.29], [-4.88, -2.6, 34.57], [-5.93, -0.7, 34.0], [-3.79, -0.7, 32.94], [-5.96, -0.68, 31.6], [-3.81, -8.3, 30.52], [-4.91, -2.57, 29.93], [-7.09, -2.57, 28.25], [-4.94, -2.54, 27.61], [-3.12, -7.85, 25.85], [-1.63, -0.69, 44.29], [-5.92, -8.3, 43.2], [-3.77, -8.3, 42.62], [-5.94, -8.3, 40.93], [-6.99, -6.4, 40.36], [-1.66, -0.7, 39.28], [-3.81, -0.7, 37.93], [-1.67, -0.7, 36.86], [-5.93, -8.3, 36.29], [-1.67, -0.7, 34.57], [-5.93, -8.3, 34.0], [-3.79, -8.3, 32.94], [-5.97, -8.29, 31.6], [-7.01, -6.39, 30.48], [-1.72, -0.73, 30.05], [-3.88, -0.69, 28.22], [-1.77, -0.76, 27.78], [-6.2, -8.2, 26.26], [-1.63, -4.5, 44.29], [-2.72, -2.6, 43.2], [-6.97, -2.6, 42.62], [-2.73, -2.6, 40.93], [-3.79, -0.7, 40.36], [-1.66, -4.5, 39.28], [-3.81, -4.5, 37.93], [-1.67, -4.5, 36.86], [-2.72, -2.6, 36.29], [-1.67, -4.5, 34.57], [-2.73, -2.6, 34.0], [-7.0, -2.6, 32.94], [-2.79, -2.63, 31.6], [-3.85, -0.7, 30.57], [-1.68, -4.47, 29.95], [-3.97, -4.37, 28.16], [-1.7, -4.5, 27.7], [-3.13, -3.18, 26.02]], "largest_force_eV_per_A": 0.018}, "notes_on_the_results": {"warnings": ["The joined cell has rearranged, moving an atom of F in YOF by 2.5 Å, and another search could end elsewhere."]}, "run_times": ["structure search with the learned potential PET-MAD and D3 (186 atoms): 404 s on 16 vCPUs (Intel Xeon).", "r²SCAN+rVV10 potentials and edges of a bulk crystal in our DFT code, 2 runs (6 atoms): 6 to 11 s each on 16 vCPUs (AMD EPYC, Intel Xeon).", "HSE06 band edges of a bulk crystal in our DFT code, 2 runs (6 atoms): 5 to 9 s each on 16 vCPUs (AMD EPYC).", "r²SCAN+rVV10 relaxation of a slab in our DFT code, 3 runs (90 to 186 atoms): 61 to 462 s each on 16 vCPUs (AMD EPYC).", "r²SCAN+rVV10 single point of a slab in our DFT code, 3 runs (90 to 186 atoms): 31 to 132 s each on 16 vCPUs (AMD EPYC)."]}